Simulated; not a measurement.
{"formula": "Ta4S9Cl8", "space_group": "I4mm", "property": "Bader charges", "method": {"name": "r²SCAN+rVV10, with Bader's analysis of the density", "program": "our DFT code", "known_error": "In our tests on over 100 crystals, our DFT code's and VASP's mean charges of an element differed by 0.01 e in the median, and by about 0.3 e at most, in perchlorates, where our DFT code's match a calculation with all the electrons."}, "notes": ["Sites are numbered by element in the order of the structure's list, and are given only where an element's atoms differ by 0.05 e or more.", "A Bader charge is not an oxidation state: in a salt it's usually smaller, and in an alloy it also counts how the atoms share the space.", "Our own script averages the atoms' charges, and gives any maximum of the density on a bond between two like atoms of a non-metal or metalloid to those atoms.", "The values leave out spin–orbit coupling."], "caution": "The crystal's structure or ground state is in some doubt; see the notes after the results.", "values": {"mean_charges_e": {"Ta": 2.19, "S": -0.49, "Cl": -0.54}, "charges_of_unlike_sites_e": {"S1": -1.2, "S2": -0.41, "S3": -0.39}, "mean_basin_volumes_Å3": {"Ta": 11.5, "S": 24.3, "Cl": 32.1}}, "structure": {"cell": {"a": 12.495, "c": 6.717}, "sites": [["Ta", "8d", 0.1878, 0, 0], ["S", "2a", 0, 0, 0.12], ["S", "8c", 0.1355, 0.1355, 0.7454], ["S", "8c", 0.2018, 0.2018, -0.0017], ["Cl", "8d", 0.2378, 0, 0.3343], ["Cl", "8d", 0.357, 0, 0.8572]], "relaxed_in": "r²SCAN+rVV10", "starting_structure": "a guess, made by putting other elements into another crystal's structure, and relaxing or resizing it with learned potentials"}, "ground_state": {"method": "r²SCAN+rVV10", "program": "our DFT code", "energy_above_hull_meV_per_atom": 21, "magnetic_order": "none"}, "notes_on_the_results": {"notes": ["The remaining notes are on the crystal's structure and ground state.", "In our tests on crystals of molecules, so narrow a gap in r²SCAN+rVV10 was typically 25 to 40% narrower than HSE06's."]}, "run_times": {"this_property": ["Our DFT code, r²SCAN+rVV10 single point with Bader charges (21 atoms, 81 k-points): 38 s on 4 vCPUs (AMD EPYC)."]}}